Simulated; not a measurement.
{"material": "P6₃/mmc Nb₂AlC(0001) on R-3 Y₆WO₁₂(11-20)", "family": "metals on semiconductors and insulators", "design": {"substrate": "Y6WO12", "film": "Nb2AlC", "fit": 1}, "method": "One abrupt interface between two stoichiometric slabs in vacuum, at 0 K, with the film strained to the substrate. Indices are on the axes of each space group's standard setting. Each crystal was relaxed beforehand in r²SCAN+rVV10 in VASP. The learned potential PET-MAD ranked its faces and endings, and with D3 chose the arrangement, and but for magnetic metals and some other magnets set the film's thinning and inner displacements and each slab's far face, which DFT holds as they are. r²SCAN+rVV10 in our DFT code (PAW, 480 eV, dipole correction) relaxed up to 6 Å on each side of the interface, and the same atoms of each slab alone, for up to three pairs of endings. The values are those of the pair with the highest work of separation less the cost of its two cuts, which is the potential's less what the bare slabs gain in DFT. Band edges are those of the unstrained bulk crystals in HSE06, plus any spin–orbit shift from r²SCAN in VASP, lined up by the atoms' potentials in each slab's middle, and followed to the interface along any field there.", "check_against_measurements": {"summary": "The barriers were compared with published measurements on 249 pairs, whatever face was measured and with a pair's two barriers related by its measured gap, and were 0.45 eV off for electrons and 0.53 for holes (root mean square), with the largest misses on wide gaps. Their differences between two substrates under one metal beat predicting none, though for electrons only narrowly without the gaps of over 5 eV, but those between two metals on one substrate didn't: they were 0.44 eV off against 0.38, though 70% of those measured at 0.2 eV or more had the right sign. The works were compared with those of 62 pairs, mostly from liquid drops on ceramics or glass and then raised by 28% (the median by which the solid metals' calculated surface energies exceed their liquids' measured surface tensions), and were 0.76 J/m² too high on average, most of all on nitrides, SiC and diamond, and their differences were worse than predicting none (1.04 against 0.54 J/m²). The dipole is unchecked. Where two metals' barriers were calculated to differ by 0.65 eV or more, the measured difference was typically a third of that, so a ranking of metals is the calculation's, and may not hold in real contacts. The 25 electron barriers that were calculated at 0.6 eV or less, with 1.5 eV or more for holes, were 0.5 eV too low on average. About a fifth of the library was added after this comparison: most of its magnets, ordered alloys and semimetals, every crystal of over 24 atoms, and those with Pr, Nd or a noble gas. Eleven electron barriers with those metals, seven of them Cr's, were then 0.77 eV off, or 0.43 without Cr on BN, which was 2.2 eV too low. Three more were stopped unfinished.", "properties": {"electron barrier": {"bar": "missed, with an error in a change of substrate of 0.63 eV, against a bar of 0.40 and 1.31 for predicting no change", "least_change_taken_as_resolved": "0.65 eV"}, "hole barrier": {"bar": "missed, with an error in a change of substrate of 0.80 eV, against a bar of 0.40 and 1.71 for predicting no change", "least_change_taken_as_resolved": "0.8 eV"}}, "failed": {"a barrier's change between two metals on one substrate": "an error of 0.44 eV, against a bar of 0.40 and 0.38 for predicting no change", "work of separation": "an error in a change of 1.04 J/m², against a bar of 0.45 and 0.54 for predicting no change"}}, "known_limit": "Against measurements of liquid metals on crystals with a gap, this method's works of separation did worse than predicting no change. They are those of ideal, clean faces, and can be many times the measured ones, above all on diamond, SiC and nitrides.", "warnings": ["Nothing tests how far the two crystals would react in time, or whether this interface could be grown. Other faces, endings or oxygen contents can give very different values."], "caution": "Some of these results are doubtful; see the notes after them.", "substrate": {"formula": "Y6WO12", "space_group": "R-3", "lattice_lengths_A": [9.737, 9.737, 9.293], "face": "(11-20)", "cells_in_the_ending": 1, "outer_planes_before_relaxing": "YO, YO at 0.8 Å, O₂ at 1.1 Å, YO at 1.5 Å", "on_the_relaxed_bare_face": "each element's outermost atom lies at a depth of 0.0 Å for O, 0.0 Å for Y and 2.0 Å for W", "hse06_gap_eV": 4.42, "r2scan_rvv10_gap_without_spin_orbit_coupling_eV": 3.46, "spin_orbit_coupling_included": true, "bare_ionisation_energy_eV": 5.15, "bare_electron_affinity_eV": 0.74}, "film": {"formula": "Nb2AlC", "space_group": "P6_3/mmc", "lattice_lengths_A": [3.097, 3.097, 13.922], "face": "(0001)", "cells_in_the_ending": 1, "outer_planes_before_relaxing": "Nb, C at 1.3 Å, Nb at 2.5 Å", "on_the_relaxed_bare_face": "each element's outermost atom lies at a depth of 0.0 Å for Nb, 1.1 Å for C and 4.6 Å for Al", "note": "The lattice lengths are the unstrained crystal's, and the bare levels the strained film's.", "bare_work_function_eV": 4.74}, "fit": "6 cells of Nb₂AlC(0001) on 1 of Y₆WO₁₂(11-20), with [1-210] along [1-10-1], in 52.2 Å² and 124 atoms; the film is strained by +4.8% and +0.0% in the plane and −2.1% along its normal", "values": {"electron_barrier_eV": 0.17, "hole_barrier_eV": 4.25, "work_of_separation_J_per_m2": 1.48, "shortest_distance_across_A": 2.12, "interface_dipole_eV": 3.83}, "standard_errors": {"electron_barrier_eV": 0.2, "hole_barrier_eV": 0.2, "interface_dipole_eV": 0.2}, "definitions": {"electron_barrier_eV": "The substrate's conduction edge less the Fermi level.", "hole_barrier_eV": "The Fermi level less the substrate's valence edge.", "work_of_separation_J_per_m2": "The energy to part the interface into two relaxed slabs, with the film still strained.", "shortest_distance_across_A": "The shortest distance between an atom of the substrate and one of the film.", "interface_dipole_eV": "How far joining raises the film's levels against the substrate's, from where a common vacuum level puts them.", "standard_errors": "Rough allowances for tied endings, a field in a slab, charge in r²SCAN's bands or a semimetal's gap on the k-mesh. They aren't statistical, and leave out the method's own error."}, "search": ["the learned potential PET-MAD, with D3's dispersion, relaxed 32 placings of 2 pairs of endings, and has a work of separation of 1.84 J/m² for this one", "Y₆WO₁₂ ends, before relaxing and in one cell of its face, in YO, YO at 0.8 Å, O₂ at 1.1 Å, YO at 1.5 Å", "Nb₂AlC ends, before relaxing and in one cell of its face, in Nb, C at 1.3 Å, Nb at 2.5 Å"], "other_endings": ["in the same DFT with Nb₂AlC ending in Al, Nb at 2.2 Å, which ranks 0.34 J/m² behind: electron barrier 1.55 eV, hole barrier 2.87 eV, dipole +1.90 eV and work of separation 1.18 J/m², with a bare work function of 4.19 eV for Nb₂AlC and Al–O nearest across (its joined cell's furthest atom, of O, moved 0.53 Å)"], "bonding": "shortest distance across 2.12 Å (Nb–O, the film's atom first); contacts within 1.17 times their covalent radii and 0.7 Å of both atoms' shortest: Nb–O 9.6 per nm² at 2.12–2.67 Å, Nb–Y 1.9 per nm² at 3.15 Å", "structure": {"cell_A": [[6.418, 0.0, 0.0], [-1.934, 8.139, 0.0], [0.0, 0.0, 46.08]], "symbols": "Y O O Y O O Y O O W O O Y O O Y O O Y Y O O Y O O Y O O W O O Y O O Y O O Y Y O O Y O O Y O O W O O Y O O Y O O Y Y O O Y O O Y O O W O O Y O O Y O O Y Al Nb C Nb Al Nb C Nb Al Nb C Nb Al Nb C Nb Al Nb C Nb Al Nb C Nb Al Nb C Nb Al Nb C Nb Al Nb C Nb Al Nb C Nb Al Nb C Nb Al Nb C Nb", "substrate_atoms": 76, "positions_from_the_learned_potential_A": [[4.06, 0.94, 6.9], [1.24, 7.07, 6.89], [5.06, 2.82, 7.61], [-0.73, 7.63, 7.78], [2.21, 1.47, 7.64], [4.86, 5.54, 7.91], [2.58, 5.82, 8.18], [3.51, 8.03, 8.07], [0.83, 4.33, 8.54], [-0.94, 4.03, 8.92], [3.51, 3.97, 9.49], [1.13, 0.11, 9.8], [1.96, 2.3, 9.72], [-0.37, 2.58, 10.12], [2.26, 6.58, 10.13], [5.44, 0.36, 10.44], [-0.83, 5.13, 10.62], [3.43, 0.95, 10.95], [0.32, 7.11, 11.27], [3.25, 5.06, 11.52], [2.04, 3.12, 11.79], [4.27, 7.07, 12.22], [0.03, 3.76, 12.37], [1.28, 5.66, 12.58], [5.86, 1.5, 12.74], [3.48, 1.86, 12.99], [4.34, 3.97, 13.04], [1.86, 0.17, 13.31], [-1.93, 8.14, 13.82], [2.63, 7.97, 14.33], [0.14, 4.16, 14.6], [1.01, 6.28, 14.65], [-1.37, 6.64, 14.9], [3.21, 2.48, 15.06], [4.46, 4.38, 15.27], [0.22, 1.07, 15.41], [2.46, 5.01, 15.84], [1.28, 3.07, 16.1], [4.17, 1.0, 16.41], [1.06, 7.2, 16.67], [5.23, 3.0, 17.09], [-0.94, 7.83, 17.24], [2.24, 1.59, 17.45], [4.89, 5.57, 17.61], [2.51, 5.93, 17.86], [3.37, 8.04, 17.91], [0.89, 4.24, 18.17], [-0.97, 4.07, 18.69], [3.59, 3.9, 19.2], [1.11, 0.09, 19.46], [1.97, 2.21, 19.52], [-0.4, 2.57, 19.77], [2.24, 6.55, 19.93], [5.43, 0.31, 20.13], [-0.75, 5.14, 20.28], [3.37, 0.88, 20.9], [0.34, 7.05, 20.83], [3.19, 5.04, 21.29], [2.03, 3.16, 21.57], [4.45, 7.11, 21.83], [0.0, 3.75, 22.07], [1.29, 5.81, 22.42], [5.76, 1.5, 22.38], [3.54, 1.84, 22.83], [4.29, 3.92, 22.85], [1.54, 0.91, 23.73], [4.44, 8.06, 23.43], [2.75, 7.98, 24.12], [0.2, 4.09, 24.24], [1.05, 6.27, 24.58], [-1.24, 6.62, 24.35], [3.71, 2.47, 25.56], [4.56, 4.48, 25.05], [0.73, 0.81, 26.55], [2.42, 4.95, 25.57], [1.52, 2.76, 25.31], [3.97, 0.67, 39.19], [3.89, 2.5, 37.02], [2.32, 1.6, 35.81], [3.95, 0.69, 34.59], [3.87, 2.51, 32.4], [3.94, 0.66, 30.18], [2.37, 1.59, 29.0], [3.89, 2.52, 27.65], [3.75, 6.1, 39.19], [3.67, 7.92, 37.02], [2.1, 7.02, 35.81], [3.73, 6.12, 34.59], [3.65, 7.93, 32.4], [3.72, 6.13, 30.16], [2.1, 7.01, 28.94], [3.74, 7.96, 27.77], [5.46, 3.39, 39.19], [-1.04, 5.21, 37.02], [3.81, 4.31, 35.81], [5.45, 3.41, 34.59], [-1.06, 5.22, 32.4], [5.44, 3.39, 30.22], [3.82, 4.3, 28.97], [-0.93, 5.17, 27.92], [0.76, 0.67, 39.19], [0.68, 2.5, 37.02], [5.52, 1.6, 35.81], [0.74, 0.69, 34.59], [0.66, 2.51, 32.4], [0.75, 0.69, 30.24], [5.45, 1.57, 28.99], [0.67, 2.45, 27.98], [0.54, 6.1, 39.19], [0.46, 7.92, 37.02], [-1.11, 7.02, 35.81], [0.52, 6.12, 34.59], [0.44, 7.93, 32.4], [0.55, 6.12, 30.2], [-1.11, 7.04, 28.98], [0.38, 7.95, 27.76], [2.26, 3.39, 39.19], [2.17, 5.21, 37.02], [0.6, 4.31, 35.81], [2.24, 3.41, 34.59], [2.15, 5.22, 32.4], [2.28, 3.41, 30.21], [0.68, 4.32, 29.05], [2.2, 5.21, 27.66]], "relaxed_positions_A": [[4.06, 0.94, 6.9], [1.24, 7.07, 6.89], [5.06, 2.82, 7.61], [-0.73, 7.63, 7.78], [2.21, 1.47, 7.64], [4.86, 5.54, 7.91], [2.58, 5.82, 8.18], [3.51, 8.03, 8.07], [0.83, 4.33, 8.54], [-0.94, 4.03, 8.92], [3.51, 3.97, 9.49], [1.13, 0.11, 9.8], [1.96, 2.3, 9.72], [-0.37, 2.58, 10.12], [2.26, 6.58, 10.13], [5.44, 0.36, 10.44], [-0.83, 5.13, 10.62], [3.43, 0.95, 10.95], [0.32, 7.11, 11.27], [3.25, 5.06, 11.52], [2.04, 3.12, 11.79], [4.27, 7.07, 12.22], [0.03, 3.76, 12.37], [1.28, 5.66, 12.58], [5.86, 1.5, 12.74], [3.48, 1.86, 12.99], [4.34, 3.97, 13.04], [1.86, 0.17, 13.31], [-1.93, 8.14, 13.82], [2.63, 7.97, 14.33], [0.14, 4.16, 14.6], [1.01, 6.28, 14.65], [-1.37, 6.64, 14.9], [3.21, 2.48, 15.06], [4.46, 4.38, 15.27], [0.22, 1.07, 15.41], [2.46, 5.01, 15.84], [1.28, 3.07, 16.1], [4.17, 1.0, 16.41], [1.06, 7.2, 16.67], [5.23, 3.0, 17.09], [-0.94, 7.83, 17.24], [2.24, 1.59, 17.45], [4.89, 5.57, 17.61], [2.51, 5.93, 17.86], [3.37, 8.04, 17.91], [0.89, 4.24, 18.17], [-0.97, 4.07, 18.69], [3.59, 3.9, 19.2], [1.11, 0.09, 19.46], [1.97, 2.21, 19.52], [-0.4, 2.57, 19.77], [2.24, 6.55, 19.93], [5.43, 0.31, 20.13], [-0.75, 5.14, 20.28], [3.36, 0.89, 20.87], [0.35, 7.07, 20.87], [3.18, 5.03, 21.3], [2.03, 3.17, 21.54], [4.45, 7.11, 21.81], [0.0, 3.74, 22.08], [1.29, 5.78, 22.41], [5.75, 1.48, 22.35], [3.56, 1.85, 22.89], [4.3, 3.95, 22.8], [1.52, 0.89, 23.7], [4.42, 8.04, 23.42], [2.72, 7.93, 24.06], [0.19, 4.06, 24.25], [1.04, 6.22, 24.58], [-1.26, 6.58, 24.32], [3.64, 2.45, 25.15], [4.52, 4.44, 25.03], [0.78, 0.78, 26.61], [2.39, 4.92, 25.59], [1.51, 2.72, 25.32], [3.94, 0.63, 39.26], [3.86, 2.45, 37.09], [2.29, 1.55, 35.88], [3.92, 0.65, 34.66], [3.84, 2.46, 32.47], [3.93, 0.61, 30.23], [2.35, 1.55, 29.05], [3.88, 2.47, 27.81], [3.72, 6.05, 39.26], [3.64, 7.88, 37.09], [2.07, 6.98, 35.88], [3.7, 6.07, 34.66], [3.62, 7.89, 32.47], [3.7, 6.08, 30.22], [2.09, 6.94, 28.99], [3.68, 7.92, 27.84], [5.44, 3.34, 39.26], [-1.07, 5.17, 37.09], [3.78, 4.26, 35.88], [5.42, 3.36, 34.66], [-1.09, 5.18, 32.47], [5.42, 3.35, 30.29], [3.8, 4.25, 29.03], [-0.96, 5.12, 27.97], [0.73, 0.63, 39.26], [0.65, 2.45, 37.09], [5.5, 1.55, 35.88], [0.71, 0.65, 34.66], [0.63, 2.46, 32.47], [0.74, 0.62, 30.29], [5.43, 1.52, 29.05], [0.64, 2.4, 28.04], [0.51, 6.05, 39.26], [0.43, 7.88, 37.09], [-1.14, 6.98, 35.88], [0.49, 6.07, 34.66], [0.41, 7.89, 32.47], [0.53, 6.08, 30.24], [-1.14, 6.99, 29.02], [0.38, 7.9, 27.83], [2.23, 3.34, 39.26], [2.14, 5.17, 37.09], [0.57, 4.26, 35.88], [2.21, 3.36, 34.66], [2.12, 5.18, 32.47], [2.25, 3.36, 30.26], [0.66, 4.27, 29.08], [2.2, 5.15, 27.7]], "largest_force_eV_per_A": 0.057}, "notes_on_the_results": {"warnings": ["The Fermi level has reached r²SCAN's own conduction band, whose carriers hold it back, so the barriers are less sure. The edges are read just behind the relaxed atoms.", "The joined cell has rearranged, moving an atom of O in Y₆WO₁₂ by 1.6 Å, and another search could end elsewhere.", "The crystals have begun to react or mix, and the values include that. These atoms have lost at least half of their shortest bonds to their own crystal, and are bonded to the other: 1 O of Y₆WO₁₂ (from W to Nb)."]}, "run_times": ["structure search with the learned potential PET-MAD and D3 (124 atoms): 212 s on 16 vCPUs (Intel Xeon).", "r²SCAN+rVV10 potentials and edges of a bulk crystal in our DFT code (19 atoms): 6 s on 16 vCPUs (Intel Xeon).", "HSE06 band edges of a bulk crystal in our DFT code (19 atoms): 8 s on 60 vCPUs (AMD EPYC).", "r²SCAN+rVV10 relaxation of a slab in our DFT code, 5 runs (48 to 124 atoms): 42 to 1,111 s each on 16 vCPUs (AMD EPYC, Intel Xeon).", "r²SCAN+rVV10 single point of a slab in our DFT code, 5 runs (48 to 124 atoms): 30 to 532 s each on 16 vCPUs (Intel Xeon)."]}